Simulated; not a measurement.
{"formula": "CaSb2O4", "space_group": "C2/m", "property": "effective masses", "method": {"name": "r²SCAN+rVV10 without spin–orbit coupling or phonons, as the bare bands' conductivity masses, averaged over each edge's carriers at 300 K", "program": "The DFT code and BoltzTraP2 26.3.1", "known_error": "In our tests against HSE06 with spin–orbit coupling, r²SCAN's mean masses were 8% off for the electrons of 12 semiconductors and 13% off for the holes of nine, which were mostly too light."}, "notes": ["The layers lie in the bc plane.", "A carrier's mass is the harmonic mean over directions.", "The distance to the next band is the least at one k-point, among the states within 0.1 eV of the edge.", "Coordinates of k are in the reciprocal axes of the conventional cell.", "The remaining notes are on the crystal's structure and ground state.", "The gap in r²SCAN+rVV10 is typically 20 to 30% too narrow, by our tests."], "caution": "The crystal's structure or ground state is in some doubt; see the notes after the results.", "structure": {"cell": {"a": 18.975, "b": 4.083, "c": 5.958, "beta": 96.84}, "sites": [["Ca", "4i", 0.2413, 0, 0.2537], ["Sb", "4i", 0.0986, 0, 0.8411], ["Sb", "4i", 0.4127, 0, 0.708], ["O", "4i", 0.1007, 0, 0.1866], ["O", "4i", 0.2, 0, 0.8623], ["O", "4i", 0.3137, 0, 0.5929], ["O", "4i", 0.4046, 0, 0.0474]], "relaxed_in": "r²SCAN+rVV10", "starting_structure": "a guess, made by putting other elements into another crystal's structure, and relaxing or resizing it with learned potentials"}, "values": {"electron_mass_mₑ": 1.1, "electron_masses_by_direction_mₑ": {"along c": 0.72, "along b": 0.89, "normal to the bc plane": 7.4}, "electron_mass_within_layers_mₑ": 0.79, "electron_density_of_states_mass_mₑ": 2.1, "effective_density_of_conduction_states_at_300_K_per_cm3": 7.8e+19, "conduction_bottom_at": "near k = (0.05, 0.41, −0.49)", "distance_to_the_next_conduction_band_eV": 0.06, "hole_mass_mₑ": 1.4, "hole_masses_by_direction_mₑ": {"along b": 0.72, "at 8° from the normal to the ab plane": 2.0, "at 8° from a": 4.1}, "hole_mass_within_layers_mₑ": 1.1, "hole_density_of_states_mass_mₑ": 2.2, "effective_density_of_valence_states_at_300_K_per_cm3": 8.2e+19, "valence_top_at": "zone-boundary point k = (1, 0, 0)", "distance_to_the_next_valence_band_eV": 0.02}, "ground_state": {"method": "r²SCAN+rVV10", "program": "dft", "energy_above_hull_meV_per_atom": 16, "magnetic_order": "none"}, "notes_on_the_results": {"notes": ["The remaining notes are on the crystal's structure and ground state.", "Learned potentials relaxed some other structures of this formula and put them higher, and DFT didn't calculate them, so one may still be lower."]}, "run_times": {"this_property": ["r²SCAN+rVV10 single point with band energies, 5 runs (14 atoms, 48 k-points): from 12 s (bands at 69 k-points) to 24 s (bands at 320 k-points) on 16 vCPUs (AMD EPYC), summing to 93 s.", "r²SCAN+rVV10 single point with band energies (14 atoms, 48 k-points, bands at 2 k-points): 14 s on 4 vCPUs (AMD EPYC).", "BoltzTraP2, band interpolation and Boltzmann transport (14 atoms, 5 bands, 579 irreducible k-points): 8 s on 4 vCPUs (AMD EPYC).", "Together these used 26 vCPU-minutes."]}}